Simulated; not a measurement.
{"property": "nucleation of a metal on a surface: a small cluster, flat against heaped", "metal": "Cu", "atoms": 6, "substrate": "α-cristobalite SiO₂(101) with 4.9 NH₂ per nm²", "series": ["Cu clusters on α-cristobalite SiO₂(101) with 4.9 NH₂ per nm², by the number of atoms", "Clusters of 6 atoms on α-cristobalite SiO₂(101) with 4.9 NH₂ per nm², by the metal", "Clusters of 6 Cu atoms, by the substrate"], "slab": "The slab was cut from the bulk crystal, with two sheets of tetrahedra. Its lowest layers are held at the bulk's places, and their cut bonds are capped with H. Its top was annealed with the learned potential PET-MAD-S 1.6, and r²SCAN+rVV10 then chose among several forms. Its cell has 120 atoms. Its top sheet keeps the crystal's tilts. So a structure in which the slab's atoms have moved far can count some of that gain as binding.", "method": "Plane-wave PAW DFT, with a dipole correction, a 2×2 k-mesh and 0.03 eV of Gaussian smearing, from which the energies are extrapolated to none. r²SCAN+rVV10 (cutoff 570 eV) chose the structures. PBEsol (510 eV) and rev-vdW-DF2 (510 eV) relaxed those again wherever they give a value, with no wider search. All are on r²SCAN+rVV10's lattice. HSE06+D3(BJ) (510 eV) gives single points on r²SCAN+rVV10's structures. In the DFT code each final energy had a search for lower electronic states with collinear spins, which doesn't try every magnetic order. There is no spin–orbit, zero-point or thermal term, and no vibrations were calculated. The free atom is in each method's lowest state, which needn't be the real atom's.", "search": "The learned potentials PET-MAD-S v1.6.0 and PET-OMat-S v1.0.0 (with D3) and a third one relaxed 530 random, grown and altered starts, and any that split or came within 4.3 Å of its periodic image was dropped. r²SCAN+rVV10 at 450 eV on a 1×1 k-mesh shifted off Γ began to relax 14 of their low structures, and went on with 6, of which 2 had the full settings. A potential also chose some of the relaxations' steps, but every structure here ends on DFT's own forces (at most 0.06 eV/Å, or 0.08 in the other relaxed methods).", "definitions": "A cluster is heaped if an atom sits on top of others, or stands over 1.2 Å above one and clearly further from the slab, so an upright one counts. Any other is called flat, and can be tilted, puckered or even three-dimensional. Either may be a saddle. One under which a bond of the slab has parted counts apart, as reacted. Reactions, alloying and defects weren't searched for. But for their difference, the energies are of the lower of flat and heaped, and a positive binding is a gain.", "known_errors": "This method missed our own marks against measurements. In r²SCAN+rVV10, dimers' binding on metals had a median error of 47% (0.09 eV; always guessing the measured median gives 34%), too strong in 6 of 14, with the right sign in 10 of 11 changes over 0.1 eV. Lone atoms' binding, nearly all on metals, had a median error of 26% (0.53 eV; always guessing the measured median gives 15%), too strong in 21 of 26, with the right sign in 48 of 62 changes over 0.1 eV. Whether the flat cluster of six is the lower gave the observed wetting in 50 of 59 pairs, and wrongly said 'wets' in 9 and 'does not wet' in 0, while guessing that metals alone are wetted gets 50. No nitride, silica or passivated face was among these. A search of twice the effort from another seed, on 25 random pairs of this sort, ended over 0.1 eV lower for 8 of 129 structures and as much higher for 1 (by at most 1.2 eV, or 11% of that one's binding against free atoms). It found 6 forms that the first hadn't, and missed 3. With a denser mesh (and a metal one layer thicker) or a wider sheet, the binding per atom of 12 clusters of four against free atoms moved by at most 0.09 eV (2%). Heaped less flat moved by at most 0.11 eV (10% of its mean size), but for one case whose new search missed the lowest heap, by 2.0 eV.", "doubts": ["Some of these results are doubtful; see the notes after them."], "energies_eV": {"binding per atom, against lone adatoms": {"r²SCAN+rVV10": 1.44, "PBEsol": 1.44, "rev-vdW-DF2": 1.41, "HSE06+D3(BJ)": 1.33}, "binding of the last atom, against a lone adatom": {"r²SCAN+rVV10": 1.93, "PBEsol": 2.02, "rev-vdW-DF2": 2.01}, "energy per atom over the bulk metal": {"r²SCAN+rVV10": 1.63, "PBEsol": 1.58, "rev-vdW-DF2": 1.41}, "binding per atom, against free atoms": {"r²SCAN+rVV10": 2.5, "PBEsol": 2.5, "rev-vdW-DF2": 2.19, "HSE06+D3(BJ)": 2.05}, "binding against two clusters, of 4 and 2 atoms": {"r²SCAN+rVV10": 1.54, "PBEsol": 1.67, "rev-vdW-DF2": 1.36, "HSE06+D3(BJ)": 1.23}, "binding against two clusters, of 3 and 3 atoms": {"r²SCAN+rVV10": 2.13, "PBEsol": 2.34, "rev-vdW-DF2": 1.98}}, "agreement_on_the_sign": {"binding per atom, against lone adatoms": "all 4 methods agree"}, "forms_not_found": {"flat": "Of the flat structures that r²SCAN+rVV10 followed, 2 became heaped."}, "structures_in_r²SCAN+rVV10": {"surface_cell_ang": [[12.86, 0.0], [-2.05, 12.69]], "heaped": {"shape": "three-dimensional", "raised_atoms": 3, "distances_between_neighbours_ang": [2.27, 2.32, 2.33, 2.35, 2.38, 2.39, 2.4, 2.41, 2.41, 2.47, 2.49, 2.53], "each_atom's_nearest_in_the_slab_ang": ["H 3.54", "N 3.70", "N 1.98", "H 2.73", "O 2.30, H 2.35", "N 2.11"], "heights_over_the_clean_slab's_highest_atom_but_H_ang": [2.69, 3.26, 0.99, 2.14, 0.68, 0.89], "largest_move_of_a_slab_atom_but_H_ang": 0.67, "bader_charge_e": -0.1, "atoms'_Hirshfeld_moments_muB": [0.0, 0.0, 0.0, 0.0, 0.0, 0.0], "moment_of_the_cell_muB": 0.0, "highest_filled_and_lowest_empty_level_on_the_mesh_from_the_vacuum_eV": [-3.7, -2.61], "binding_within_the_cluster_lifted_off_and_frozen_eV": 12.24, "binding_of_that_frozen_cluster_to_the_slab_eV": 2.77, "distance_to_its_periodic_image_ang": 9.1, "atoms_from_its_middle_ang": ["Cu -0.29 -0.64 0.92", "Cu 1.37 0.88 1.48", "Cu 0.99 0.16 -0.78", "Cu -0.59 1.69 0.36", "Cu -1.38 0.03 -1.09", "Cu -0.11 -2.11 -0.88"], "nearest_slab_atoms_ang": ["N 1.99 1.17 -2.15", "N -0.14 -4.10 -1.57", "O -2.22 0.06 -3.24", "H -3.05 -1.62 -1.08", "H 1.70 2.14 -2.00", "H 2.98 1.13 -1.90", "H 0.54 -4.61 -1.01", "H -1.07 -4.49 -1.40", "H -1.72 3.48 -1.36", "Si 0.20 -3.89 -3.26", "N -3.80 -1.62 -1.76", "O 1.56 -3.02 -3.26", "Si 1.77 0.61 -3.79", "O -1.10 -3.07 -3.76", "Si -3.56 -0.88 -3.27", "Si -1.24 0.87 -4.25"]}}, "states_in_HSE06+D3(BJ)": {"heaped": {"moment_of_the_cell_muB": 0.0, "highest_filled_and_lowest_empty_level_on_the_mesh_from_the_vacuum_eV": [-3.74, -2.22]}, "clean slab": {"band_edges_from_the_vacuum_on_a_2x2_mesh_through_Gamma_eV": [-6.7, -0.61]}}, "lone_adatom": {"binding_against_the_free_atom_eV": {"r²SCAN+rVV10": 1.07, "PBEsol": 1.05, "rev-vdW-DF2": 0.78, "HSE06+D3(BJ)": 0.72}, "in_r²SCAN+rVV10": {"each_atom's_nearest_in_the_slab_ang": ["N 2.06, N 2.07"], "heights_over_the_clean_slab's_highest_atom_but_H_ang": [0.45], "largest_move_of_a_slab_atom_but_H_ang": 0.19, "bader_charge_e": 0.01, "atoms'_Hirshfeld_moments_muB": [0.6], "moment_of_the_cell_muB": 1.0, "highest_filled_and_lowest_empty_level_on_the_mesh_from_the_vacuum_eV": [-2.31, -1.4]}}, "free_atom's_unpaired_electrons": {"r²SCAN+rVV10": 1.0, "PBEsol": 1.0, "rev-vdW-DF2": 1.0, "HSE06+D3(BJ)": 1.0}, "bulk_metal_cohesive_energy_eV": {"r²SCAN+rVV10": 4.14, "PBEsol": 4.08, "rev-vdW-DF2": 3.6}, "clean_slab_in_r²SCAN+rVV10": {"band_edges_from_the_vacuum_on_a_2x2_mesh_through_Gamma_eV": [-5.94, -0.5]}, "other_runs": "Those of the lone adatom, the clean slab and the other references are in this pair's record of two atoms, and each smaller cluster's in its own.", "notes_on_the_results": {"doubts": ["Under the flat cluster of 5, a slab atom over 4.5 Å away moved by 0.9 Å, so its energy may include a change of the surface itself.", "Under the heaped cluster of 5, a slab atom over 4.5 Å away moved by 1.0 Å, so its energy may include a change of the surface itself.", "Under the heaped cluster, a slab atom over 4.5 Å away moved by 1.0 Å, so its energy may include a change of the surface itself."]}, "run_times": ["relaxations with a learned potential, and not DFT, 4 runs (126 atoms): 1 to 28 s each on one shared H100.", "search for a cluster's structures on the learned potential PET-MAD-S v1.6.0 (126 atoms): 1,094 s on 8 vCPUs (Intel Xeon).", "search for a cluster's structures on the learned potential PET-OMat-S v1.0.0 (126 atoms): 584 s on 8 vCPUs (Intel Xeon).", "r²SCAN+rVV10 points of a first look at a cluster (first steps chosen on PET-MAD-S v1.6.0, corrected to them), in the DFT code, 4 runs (126 atoms): 151 to 353 s each on 8 vCPUs (AMD EPYC, AMD EPYC 9755, Intel Xeon).", "r²SCAN+rVV10 points of a first look at a cluster (first steps chosen on PET-OMat-S v1.0.0, corrected to them), in the DFT code, 4 runs (126 atoms): 195 to 334 s each on 8 vCPUs (AMD EPYC 9755, Intel Xeon).", "r²SCAN+rVV10 points of a first look at a cluster, in the DFT code, 6 runs (126 atoms): 120 to 343 s each on 8 vCPUs (AMD EPYC, AMD EPYC 9755, Intel Xeon).", "r²SCAN+rVV10 points that relax a cluster (first steps chosen on PET-OMat-S v1.0.0, corrected to them), in the DFT code (126 atoms): 426 s on 8 vCPUs (AMD EPYC 9755).", "r²SCAN+rVV10 points that relax a cluster, in the DFT code, 4 runs (126 atoms): 122 to 291 s each on 8 vCPUs (Intel Xeon).", "r²SCAN+rVV10 points that relax a cluster (first steps chosen on PET-MAD-S v1.6.0, corrected to them), in the DFT code (126 atoms): 890 s on 8 vCPUs (Intel Xeon).", "r²SCAN+rVV10 points that relax a cluster, with the search for lower states, in the DFT code, 2 runs (126 atoms): 424 to 706 s each on 16 vCPUs (AMD EPYC, Intel Xeon 6975P-C).", "PBEsol points that relax a cluster, with the search for lower states, in the DFT code (126 atoms): 201 s on 16 vCPUs (Intel Xeon).", "rev-vdW-DF2 points that relax a cluster, with the search for lower states, in the DFT code (126 atoms): 480 s on 16 vCPUs (Intel Xeon 6975P-C).", "HSE06+D3(BJ) single point of a cluster on its slab, with the search for lower states, in the DFT code (126 atoms): 2,236 s on 32 vCPUs (AMD EPYC 9755).", "r²SCAN+rVV10 single points of a cluster lifted off its slab, with the search for lower states, in the DFT code (6 atoms): 443 s on 8 vCPUs (Intel Xeon)."]}